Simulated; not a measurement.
{"reaction": "Ir(Me-amd)(CO)2 + SiH2Cl2 → Ir(Me-amd)(SiH2Cl)Cl(CO)2", "what": "Oxidative addition in the gas: the metal inserts into the Si–Cl bond of SiH2Cl2.", "abbreviations": {"Me-amd": "N,N'-dimethylacetamidinate, C4H9N2"}, "about": "One reaction of two uncharged molecules in the gas. The first is a precursor for atomic layer or chemical vapour deposition, a fragment of one or the product of its earlier exchanges, and the other a co-reactant, etchant, by-product or radical that it may meet. Such reactions run where doses overlap, and are only analogues of those on a surface. The reaction was listed by rule, so the same pair may react faster in another way, and its molecules may never have been made. Each is taken as a monomer, though some, such as BH3 and many of Al's, dimerise. Formulas show which atoms are joined, and no multiple bonds.", "method": {"program": "PySCF 2.15.1, in Gaussian basis sets with density fitting. Elements beyond Kr have scalar-relativistic core potentials, and lighter ones no relativity.", "search": "The learned potential OrbMol-v2 searched each molecule's shapes, conformers and spins. It sought the path from random guesses with the bonds half made, and by drawing the free molecules together, and followed each saddle down on both sides. Isomers of one complex are taken to interconvert freely.", "structures": "The lowest few forms of each molecule and the lowest path's saddles were relaxed in ωB97X-D3(BJ), in def2-TZVP with def2-SVP on C and H. So were that path's intermediates, and the reactants' complex and the deepest one where the potential binds them by over 34 kJ/mol, in one whole spin. That functional also gave the harmonic vibrations (by finite differences), the dipoles, the Mayer bond orders and the Hirshfeld charges, whose free atoms are spherical, spin-restricted Hartree–Fock ones.", "energies": "Single points on those structures in def2-TZVPD, with no counterpoise correction. ωB97M-V is the main method, and each molecule has the spin that is lowest in it. Open shells are unrestricted, and so is a singlet saddle, pair's complex or molecule with a partly filled d shell, where ωB97X-D3(BJ) finds that lower. Those states were tested for stability only in that functional, from which the others start. The d⁰ molecules of Cr, Ru and Os were tested too, unless a doubt says otherwise, but are taken as open shells only where all four functionals prefer that by 8 kJ/mol or more, since exact exchange favours it. Other singlet molecules are restricted and untested. r²SCAN has no exact exchange, and usually puts barriers too low. Spin–orbit coupling is left out, but for the levels of free O, OH and halogen atoms, which are from separate first-order PBE0 runs in our DFT code.", "thermal_terms": "Ideal gases at 1 bar, of rigid rotors with unscaled harmonic vibrations, each in one conformer. The entropy of modes under about 100 cm⁻¹ is damped by Grimme's formula. All the methods share these terms.", "rates": "Transition-state theory from the free reactants over each saddle, with Eckart's tunnelling. That is in series with their meeting, as hard spheres 5 Å across, and with the products' parting, by detailed balance with such a meeting (or for a single product, with its falling apart at kT/h). They're forward rates, in the limit of high pressure, with any complex in a steady state. An error of 10 kJ/mol changes one eightfold at 300 °C. The shared entropies' error can be tenfold too, and isn't in the spread."}, "known_errors": ["Against measurements on small molecules, ωB97M-V missed three of our five marks. Its reaction enthalpies are off by 7 kJ/mol on average (8%) in 27 cases with no transition metal, which passed, and by 20 (24%) in 14 with one, which missed. Its 16 rates of abstraction are off threefold on average, which passed. Its 12 other rates are off twentyfold, and their changes between like cases by 106%, which missed. The worst are its only two of transition metals: Ti(NMe2)4 with NH3 is ten million times too slow, for no known reason, and Fe(CO)4 with H2, which changes spin, 20,000 times too fast. Its 20 activation energies are off by 7 kJ/mol (42%), which missed. In that order CCSD(T), which lacks that Ti case, is off by 6%, 16%, elevenfold, eightfold and 21%. Four more cases have no calculated rate. Nearly all the rates are of silanes and germanes, and none is of Mo, W, Ru, Rh or Ir, nor of an exchange between centres, a silylation, an addition to an oxo or a transfer of O.", "In 47 random cases with a rate, most of them small, a separate search from other random starts gave one over ten times higher in 1 (2%), by 300,000 times, and over ten times lower in 2.", "DFT refines only the potential's lowest saddle for a stage, unless that fails. "], "molecules": {"Ir(Me-amd)(CO)2": {"spin": "singlet", "charges_e": ["Ir +0.06"], "dipole_D": 4.9, "symmetry_number": 1}, "SiH2Cl2": {"spin": "singlet", "reacting_bonds": ["Si–Cl 2.04 Å, order 1.18"], "charges_e": ["Si +0.35"], "dipole_D": 1.23, "symmetry_number": 2}, "Ir(Me-amd)(SiH2Cl)Cl(CO)2": {"spin": "singlet", "reacting_bonds": ["Ir–Si 2.34 Å, order 0.79", "Ir–Cl 2.45 Å, order 0.65"], "charges_e": ["Ir +0.18"], "dipole_D": 3.81, "symmetry_number": 1}}, "the_parted_bond_in_the_product": "Si–Cl 4.77 Å, order 0.11", "reaction_enthalpy_at_298_K_kJ_mol": {"ωB97M-V": -48.6, "PW6B95-D3(BJ)": -33.8, "PBE0-D3(BJ)": -44.3, "r²SCAN-D4": -42.3, "range": "14.8 kJ/mol, 35% of their mean size", "signs": "agree"}, "of_which_zero_point_kJ_mol": 5.6, "reaction_entropy_at_298_K_J_mol_K": -187.1, "ωB97M-V_reaction_free_energy_at_1_bar_kJ_mol": {"100 °C": 21.6, "200 °C": 40.6, "300 °C": 59.4, "400 °C": 78.0}, "paths": [{"whole_spin": "singlet", "tries": 176, "path": "The lowest found. A lower one may exist.", "stages": [{"saddle_between": "the reactants' complex and the product, by descents on the potential, whose saddle is like this one", "imaginary_mode_cm-1": "121i", "enthalpy_over_the_free_reactants_at_298_K_kJ_mol": {"ωB97M-V": 66.6, "PW6B95-D3(BJ)": 66.6, "PBE0-D3(BJ)": 59.3, "r²SCAN-D4": 57.8, "range": "8.8 kJ/mol, 14% of their mean size", "signs": "agree"}, "of_which_zero_point_kJ_mol": 3.3, "entropy_at_298_K_J_mol_K": -192.7, "parting": ["Si–Cl 2.23 Å, order 0.81"], "forming": ["Ir–Si 2.52 Å, order 0.60", "Ir–Cl 2.50 Å, order 0.36"], "charge_on_the_first_reactants_atoms_e": 0.2, "structure_Å": "Ir 0.00 0.00 0.00; C -1.97 -0.99 2.64; H -2.00 -0.82 3.73; H -1.96 -2.07 2.45; H -2.90 -0.59 2.22; N -0.84 -0.33 2.02; C 0.33 -0.11 2.57; C 0.73 -0.41 3.99; H 1.29 0.44 4.41; H 1.38 -1.29 4.01; H -0.15 -0.60 4.62; N 1.17 0.39 1.66; C 2.60 0.49 1.83; H 3.00 1.25 1.14; H 2.87 0.80 2.85; H 3.12 -0.46 1.62; C -1.24 -0.45 -1.36; O -1.97 -0.75 -2.18; C 0.32 1.63 -0.78; O 0.56 2.66 -1.24; Cl 0.74 -2.38 0.19; Si 1.87 -1.12 -1.27; H 2.76 0.05 -1.12; H 1.24 -1.29 -2.60; Cl 3.44 -2.54 -1.34"}], "lowest_complexes_found": [{"what": "the reactants' complex", "enthalpy_over_the_free_reactants_at_298_K_kJ_mol": {"ωB97M-V": -26.8, "PW6B95-D3(BJ)": -26.4, "PBE0-D3(BJ)": -24.5, "r²SCAN-D4": -21.7, "range": "5.1 kJ/mol, 21% of their mean size", "signs": "agree"}, "entropy_at_298_K_J_mol_K": -168.6, "parting": ["Si–Cl 2.06 Å, order 1.11"], "forming": ["Ir–Si 3.64 Å, order 0.04", "Ir–Cl 4.93 Å, order 0.00"], "charge_on_the_first_reactants_atoms_e": 0.08}]}], "rates": {"°C": [100, 200, 300, 400], "log10_rate_constant_cm3_per_molecule_and_s": {"ωB97M-V": [-25.8, -23.7, -22.3, -21.3], "PW6B95-D3(BJ)": [-25.8, -23.7, -22.3, -21.2], "PBE0-D3(BJ)": [-24.8, -22.9, -21.6, -20.7], "r²SCAN-D4": [-24.6, -22.7, -21.5, -20.6], "range": [1.2, 1.0, 0.8, 0.7]}, "ωB97M-V_log10_chance_per_collision": [-16.2, -14.2, -12.8, -11.8], "ωB97M-V_limited_at_300_°C_by": "a saddle", "ωB97M-V_tunnelling_factor_at_the_highest_saddle": [1.0, 1.0, 1.0, 1.0]}, "doubts": ["A single product has to lose its energy in collisions, so at a reactor's low pressure the rate can be far lower, or the product may fall apart in another way.", "Some of these results are doubtful; see the notes after them."], "notes_on_the_results": {"doubts": ["The product's values are for its lowest isomer, whose new ligands are 169° apart. The path may end in a higher isomer that has them side by side, and no way between the two was sought."]}, "run_times": ["search over shapes, conformers and spins, with the learned potential OrbMol-v2, 2 runs (5 to 20 atoms): 13 to 117 s each on 4 vCPUs (AMD EPYC, Intel Xeon).", "ωB97X-D3(BJ) relaxations and vibrations, and single points in four functionals, in PySCF, 2 runs (20 to 25 atoms): 1,633 to 11,041 s each on 16 vCPUs (AMD EPYC).", "ωB97X-D3(BJ) relaxations and vibrations, and single points in four functionals, in PySCF (5 atoms): 66 s on 4 vCPUs (AMD EPYC).", "search over shapes, conformers and spins, with the learned potential OrbMol-v2 (25 atoms): 195 s on 16 vCPUs (AMD EPYC).", "search for a reaction's path, with the learned potential OrbMol-v2, 2 runs (25 atoms): 996 to 1,815 s each on 16 vCPUs (AMD EPYC).", "ωB97X-D3(BJ) saddle search and vibrations, and single points in four functionals, in PySCF (25 atoms): 6,919 s on 16 vCPUs (AMD EPYC).", "ωB97X-D3(BJ) relaxation of a complex, its vibrations, and single points in four functionals, in PySCF (25 atoms): 6,545 s on 16 vCPUs (AMD EPYC)."]}